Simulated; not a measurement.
{"formula": "BaAg2Ga", "space_group": "P6_3/mmc", "property": "plasma frequency and Fermi velocity", "method": {"name": "r²SCAN", "program": "The DFT code and BoltzTraP2 26.3.1", "known_error": "In our tests on 28 metals, its plasma frequencies missed the measured ones by 13% in the median and were mostly too high, most of all in the magnets Fe and FeSn, at 1.7 and 2.6 times the measured."}, "notes": ["BoltzTraP2 interpolated the bands from 220 irreducible k-points. The sums over the Fermi surface are at 300 K, without spin–orbit coupling. The plasma frequency is Drude's, unscreened. All electrons are taken to have one mean free path λ, which isn't calculated. Correlations that make electrons heavier are left out."], "caution": "The crystal's structure or ground state is in some doubt; see the notes after the results.", "structure": {"cell": {"a": 4.612, "c": 11.542}, "sites": [["Ba", "2c", "1/3", "2/3", 0.25], ["Ag", "4f", "1/3", "2/3", 0.544], ["Ga", "2a", 0, 0, 0]], "relaxed_in": "r²SCAN", "starting_structure": "a guess, made by putting other elements into a known structure and scaling its cell"}, "values": {"plasma_frequency_eV": 4.94, "rms_fermi_velocity_1e5_m_per_s": 6.99, "resistivity_times_mean_free_path_1e-16_ohm_m2": 16.3, "lowest_plasma_frequency_eV": 1.93, "highest_plasma_frequency_eV": 5.89, "resistivity_times_mean_free_path_along_best_axis_1e-16_ohm_m2": 11.8, "resistivity_times_mean_free_path_along_worst_axis_1e-16_ohm_m2": 66.7}, "ground_state": {"method": "r²SCAN", "program": "dft", "energy_above_hull_meV_per_atom": 68, "magnetic_order": "none"}, "notes_on_the_results": {"notes": ["The plasma frequency is 5.89 eV in the ab plane and 1.93 along c, with a root mean square of 4.94. On their own k-mesh, these sums have 0.51 states per eV and atom at the Fermi level.", "The resistivity times λ is 11.8 × 10⁻¹⁶ Ω m² in the ab plane and 66.7 along c, with a harmonic mean of 16.3.", "The remaining notes are on the crystal's structure and ground state.", "The crystal's relaxation moved far from the starting structure."]}, "run_times": {"this_property": ["r²SCAN single point with band energies, 2 runs (8 atoms, 324 k-points): 16 s (bands at 42 k-points) and 23 s (bands at 96 k-points) on 4 vCPUs (AMD EPYC).", "r²SCAN single point with band energies, 3 runs (8 atoms, 324 k-points): from 7 s (bands at 220 k-points) to 11 s (bands at 320 k-points) on 16 vCPUs (AMD EPYC), summing to 28 s.", "BoltzTraP2, band interpolation and Boltzmann transport, 3 runs (8 atoms, 6 bands): from 9 s (96 irreducible k-points) to 13 s (42 irreducible k-points) on 4 vCPUs (AMD EPYC), summing to 31 s.", "Together these used 12 vCPU-minutes."]}}